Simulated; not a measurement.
{"material": "R-3m Ba₂NF(10-14) on Pm-3m ScF₃(100)", "family": "junctions of semiconductors and insulators", "design": {"substrate": "ScF3", "film": "Ba2NF", "fit": 1}, "method": "One abrupt interface between two stoichiometric slabs in vacuum, at 0 K, with the film strained to the substrate. Indices are on the axes of each space group's standard setting. Each crystal was relaxed beforehand in r²SCAN+rVV10 in VASP. The learned potential PET-MAD ranked its faces and endings, and with D3 chose the arrangement, and but for magnetic metals and some other magnets set the film's thinning and inner displacements and each slab's far face, which DFT holds as they are. r²SCAN+rVV10 in our DFT code (PAW, 480 eV, dipole correction) relaxed up to 6 Å on each side of the interface, and the same atoms of each slab alone, for up to three pairs of endings. The values are those of the pair with the highest work of separation less the cost of its two cuts, which is the potential's less what the bare slabs gain in DFT. Band edges are those of the unstrained bulk crystals in HSE06, plus any spin–orbit shift from r²SCAN in VASP, lined up by the atoms' potentials in each slab's middle, and followed to the interface along any field there.", "check_against_measurements": {"summary": "The valence offsets were compared with published measurements on 103 pairs, whatever face was measured, and the conduction offsets on 40, many of them derived from measured gaps. They were 0.91 and 0.93 eV off (root mean square). Half of the valence offsets were within 0.38 eV, but 19 missed by over 1 eV, and the worst by 3.9 eV. Sorted afterwards, those with a face that is said to be made neutral by a partly filled plane, or with a warning of a field, did no better than predicting no change, and those with a gap of over 6 eV were about 1.2 eV off. The work and the dipole are unchecked. About a fifth of the library was added after this comparison: most of its magnets, ordered alloys and semimetals, every crystal of over 24 atoms, and those with Pr, Nd or a noble gas.", "properties": {"valence offset": {"bar": "missed, with a mean error in a change of 0.92 eV, against a bar of 0.35 and 1.76 for predicting no change", "least_change_taken_as_resolved": "0.95 eV"}, "conduction offset": {"bar": "missed, with a mean error in a change of 0.70 eV, against a bar of 0.35 and 1.42 for predicting no change", "least_change_taken_as_resolved": "0.95 eV"}}}, "known_limit": "Our DFT code often warns that a k-mesh, which is shifted off Γ, lacks the crystal's symmetry. For 107 bulk crystals with that warning, the HSE06 gaps were within 0.1 eV of VASP's. Its effect on the slabs is untested.", "warnings": ["Nothing tests how far the two crystals would react in time, or whether this interface could be grown. Other faces, endings or oxygen contents can give very different values."], "caution": "Some of these results are doubtful; see the notes after them.", "substrate": {"formula": "ScF3", "space_group": "Pm-3m", "lattice_lengths_A": [4.032, 4.032, 4.032], "face": "(100)", "cells_in_the_ending": 2, "outer_planes_before_relaxing": "F, Sc₂F₄ at 2.0 Å", "on_the_relaxed_bare_face": "each element's outermost atom lies at a depth of 0.0 Å for F and 1.8 Å for Sc", "hse06_gap_eV": 8.79, "r2scan_rvv10_gap_without_spin_orbit_coupling_eV": 6.98, "spin_orbit_coupling_included": false, "bare_ionisation_energy_eV": 11.95, "bare_electron_affinity_eV": 3.15}, "film": {"formula": "Ba2NF", "space_group": "R-3m", "lattice_lengths_A": [3.977, 3.977, 19.709], "face": "(10-14)", "cells_in_the_ending": 1, "outer_planes_before_relaxing": "Ba₂NF, Ba₂NF at 2.9 Å", "on_the_relaxed_bare_face": "each element's outermost atom lies at a depth of 0.0 Å for Ba, 0.2 Å for F and 0.3 Å for N", "note": "The lattice lengths are the unstrained crystal's, and the bare levels the strained film's.", "hse06_gap_eV": 1.84, "r2scan_rvv10_gap_without_spin_orbit_coupling_eV": 1.1, "spin_orbit_coupling_included": true, "bare_ionisation_energy_eV": 2.91, "bare_electron_affinity_eV": 1.07}, "fit": "2 cells of Ba₂NF(10-14) on 4 of ScF₃(100), with [20-2-1] along [001], in 65.0 Å² and 144 atoms; the film is strained by +1.4% and +0.6% in the plane and −0.3% along its normal", "values": {"valence_offset_eV": 5.52, "conduction_offset_eV": -1.43, "work_of_separation_J_per_m2": 1.88, "shortest_distance_across_A": 2.04, "interface_dipole_eV": -3.51, "alignment": "straddling (type I), with the lower conduction edge in Ba₂NF and the higher valence edge in Ba₂NF"}, "standard_errors": {}, "definitions": {"valence_offset_eV": "The film's valence edge less the substrate's.", "conduction_offset_eV": "The film's conduction edge less the substrate's.", "work_of_separation_J_per_m2": "The energy to part the interface into two relaxed slabs, with the film still strained.", "shortest_distance_across_A": "The shortest distance between an atom of the substrate and one of the film.", "interface_dipole_eV": "How far joining raises the film's levels against the substrate's, from where a common vacuum level puts them."}, "search": ["the learned potential PET-MAD, with D3's dispersion, relaxed 32 placings, and has a work of separation of 1.95 J/m² for this one", "ScF₃(100) is made neutral by a partly filled outer plane, and ends, before relaxing and in 2 cells of its face, in F, Sc₂F₄ at 2.0 Å", "Ba₂NF ends, before relaxing and in one cell of its face, in Ba₂NF, Ba₂NF at 2.9 Å"], "other_endings": [], "bonding": "shortest distance across 2.04 Å (N–Sc, the film's atom first); contacts within 1.17 times their covalent radii and 0.7 Å of both atoms' shortest: N–Sc 3.1 per nm² at 2.04 Å, F–Sc 1.5 per nm² at 2.09 Å, Ba–F 24.6 per nm² at 2.55–3.13 Å", "structure": {"cell_A": [[0.0, 8.063, 0.0], [-8.063, 0.0, 0.0], [0.0, 0.0, 53.76]], "symbols": "F Sc F F Sc F F F F Sc F F Sc F F F F Sc F F Sc F F F F Sc F F Sc F F F F Sc F F Sc F F F F Sc F F Sc F F F F Sc F F Sc F F F F Sc F F Sc F F F F Sc F F Sc F F F F Sc F F Sc F F F Ba N F Ba Ba N F Ba Ba N F Ba Ba N F Ba Ba N F Ba Ba N F Ba Ba N F Ba Ba N F Ba Ba N F Ba Ba N F Ba Ba N F Ba Ba N F Ba Ba N F Ba Ba N F Ba Ba N F Ba Ba N F Ba", "substrate_atoms": 80, "positions_from_the_learned_potential_A": [[-8.05, 0.03, 6.71], [-0.0, 8.06, 8.54], [-6.1, 4.04, 8.62], [-0.02, 6.0, 8.62], [-0.0, 4.03, 8.84], [-1.97, 4.02, 8.64], [-8.06, 2.06, 8.64], [-0.01, 0.0, 10.73], [-8.06, 4.04, 10.76], [0.0, 0.0, 12.76], [-6.05, 4.03, 12.76], [-0.0, 6.05, 12.76], [0.0, 4.03, 12.76], [-2.02, 4.03, 12.76], [0.0, 2.02, 12.76], [0.0, 0.0, 14.77], [0.0, 4.03, 14.77], [0.0, 0.0, 16.79], [-6.05, 4.03, 16.79], [-0.0, 6.05, 16.79], [0.0, 4.03, 16.79], [-2.02, 4.03, 16.79], [0.0, 2.02, 16.79], [0.0, 0.0, 18.8], [0.0, 4.03, 18.8], [0.0, 0.0, 20.82], [-6.05, 4.03, 20.82], [-0.0, 6.05, 20.82], [0.0, 4.03, 20.82], [-2.02, 4.03, 20.82], [0.0, 2.02, 20.82], [-0.02, 8.05, 22.85], [-0.16, 4.03, 22.85], [-0.22, 8.02, 24.96], [-6.05, 3.98, 24.86], [-7.74, 5.95, 24.98], [-0.0, 4.02, 24.77], [-2.02, 3.98, 25.24], [-7.78, 2.07, 24.96], [-7.86, 4.01, 26.87], [-4.02, 4.06, 6.71], [-4.03, 4.03, 8.54], [-2.07, 0.01, 8.62], [-4.05, 1.97, 8.62], [-4.03, 8.06, 8.84], [-6.0, 8.05, 8.64], [-4.03, 6.1, 8.64], [-4.04, 4.03, 10.73], [-4.03, 0.01, 10.76], [-4.03, 4.03, 12.76], [-2.02, 0.0, 12.76], [-4.03, 2.02, 12.76], [-4.03, 0.0, 12.76], [-6.05, 0.0, 12.76], [-4.03, 6.05, 12.76], [-4.03, 4.03, 14.77], [-4.03, 0.0, 14.77], [-4.03, 4.03, 16.79], [-2.02, 0.0, 16.79], [-4.03, 2.02, 16.79], [-4.03, 0.0, 16.79], [-6.05, 0.0, 16.79], [-4.03, 6.05, 16.79], [-4.03, 4.03, 18.8], [-4.03, 0.0, 18.8], [-4.03, 4.03, 20.82], [-2.02, 0.0, 20.82], [-4.03, 2.02, 20.82], [-4.03, 0.0, 20.82], [-6.05, 0.0, 20.82], [-4.03, 6.05, 20.82], [-3.87, 4.03, 22.85], [-4.02, 8.05, 22.85], [-4.04, 4.01, 24.77], [-2.02, 1.13, 24.82], [-4.33, 2.06, 24.95], [-3.82, 8.02, 24.96], [-6.06, 8.05, 25.0], [-4.36, 5.95, 24.97], [-2.02, 6.83, 24.83], [-4.03, 0.55, 47.05], [-2.02, 2.24, 46.72], [-2.0, 6.4, 46.88], [-0.02, 4.2, 46.84], [-2.03, 2.42, 44.19], [-0.01, 4.33, 44.18], [-0.0, 0.27, 44.28], [-2.02, 6.18, 44.07], [-4.04, 4.34, 41.39], [-2.02, 6.23, 41.3], [-2.02, 2.2, 41.3], [-0.01, 0.06, 41.22], [-2.02, 6.32, 38.57], [-0.01, 0.15, 38.49], [-0.01, 4.18, 38.49], [-2.02, 2.05, 38.41], [-4.04, 0.24, 35.76], [-2.02, 2.14, 35.68], [-2.02, 6.17, 35.68], [-0.01, 4.03, 35.59], [-2.02, 2.23, 32.94], [-0.01, 4.12, 32.86], [-0.01, 0.09, 32.86], [-2.02, 6.02, 32.78], [-4.07, 4.2, 30.15], [-2.02, 6.42, 30.23], [-2.01, 1.77, 30.19], [-0.03, 7.94, 29.98], [-2.02, 6.11, 27.31], [-3.93, 8.06, 27.02], [-4.23, 4.0, 26.87], [-2.02, 1.85, 27.25], [-0.0, 0.55, 47.05], [-6.05, 2.24, 46.72], [-6.03, 6.4, 46.88], [-4.05, 4.2, 46.84], [-6.06, 2.42, 44.19], [-4.04, 4.33, 44.18], [-4.03, 0.27, 44.28], [-6.06, 6.18, 44.07], [-0.01, 4.34, 41.39], [-6.05, 6.23, 41.3], [-6.05, 2.2, 41.3], [-4.04, 0.06, 41.22], [-6.05, 6.32, 38.57], [-4.04, 0.15, 38.49], [-4.04, 4.18, 38.49], [-6.05, 2.05, 38.41], [-0.01, 0.24, 35.76], [-6.05, 2.14, 35.68], [-6.05, 6.17, 35.68], [-4.04, 4.03, 35.59], [-6.05, 2.23, 32.94], [-4.04, 4.12, 32.86], [-4.04, 0.09, 32.86], [-6.05, 6.02, 32.78], [-8.03, 4.19, 30.15], [-6.04, 6.04, 30.05], [-6.04, 2.15, 29.79], [-4.03, 7.94, 29.97], [-6.04, 6.21, 27.1], [-0.1, 0.01, 27.02], [-2.01, 3.94, 28.63], [-6.05, 1.79, 26.99]], "relaxed_positions_A": [[-8.05, 0.03, 6.71], [-0.0, 8.06, 8.54], [-6.1, 4.04, 8.62], [-0.02, 6.0, 8.62], [-0.0, 4.03, 8.84], [-1.97, 4.02, 8.64], [-8.06, 2.06, 8.64], [-0.01, 0.0, 10.73], [-8.06, 4.04, 10.76], [0.0, 0.0, 12.76], [-6.05, 4.03, 12.76], [0.0, 6.05, 12.76], [0.0, 4.03, 12.76], [-2.02, 4.03, 12.76], [0.0, 2.02, 12.76], [0.0, 0.0, 14.77], [0.0, 4.03, 14.77], [0.0, 0.0, 16.79], [-6.05, 4.03, 16.79], [0.0, 6.05, 16.79], [0.0, 4.03, 16.79], [-2.02, 4.03, 16.79], [0.0, 2.02, 16.79], [0.0, 0.0, 18.8], [0.0, 4.03, 18.8], [0.0, 0.0, 20.82], [-6.05, 4.03, 20.82], [0.0, 6.05, 20.82], [0.0, 4.03, 20.82], [-2.02, 4.03, 20.82], [0.0, 2.02, 20.82], [-0.02, 8.05, 22.82], [-0.13, 4.04, 22.84], [-0.22, 8.02, 24.95], [-6.05, 3.99, 24.88], [-7.75, 5.95, 24.96], [-0.0, 4.01, 24.78], [-2.02, 3.98, 25.21], [-7.77, 2.07, 24.91], [-7.87, 3.99, 26.86], [-4.02, 4.06, 6.71], [-4.03, 4.03, 8.54], [-2.07, 0.01, 8.62], [-4.05, 1.97, 8.62], [-4.03, 8.06, 8.84], [-6.0, 8.05, 8.64], [-4.03, 6.1, 8.64], [-4.04, 4.03, 10.73], [-4.03, 0.01, 10.76], [-4.03, 4.03, 12.76], [-2.02, 0.0, 12.76], [-4.03, 2.02, 12.76], [-4.03, 0.0, 12.76], [-6.05, 0.0, 12.76], [-4.03, 6.05, 12.76], [-4.03, 4.03, 14.77], [-4.03, 0.0, 14.77], [-4.03, 4.03, 16.79], [-2.02, 0.0, 16.79], [-4.03, 2.02, 16.79], [-4.03, 0.0, 16.79], [-6.05, 0.0, 16.79], [-4.03, 6.05, 16.79], [-4.03, 4.03, 18.8], [-4.03, 0.0, 18.8], [-4.03, 4.03, 20.82], [-2.02, 0.0, 20.82], [-4.03, 2.02, 20.82], [-4.03, 0.0, 20.82], [-6.05, 0.0, 20.82], [-4.03, 6.05, 20.82], [-3.9, 4.04, 22.84], [-4.01, 8.05, 22.82], [-4.03, 4.01, 24.78], [-2.02, 1.14, 24.79], [-4.33, 2.07, 24.91], [-3.82, 8.02, 24.95], [-6.05, 8.05, 24.97], [-4.35, 5.95, 24.96], [-2.02, 6.84, 24.82], [-4.03, 0.55, 47.0], [-2.01, 2.24, 46.67], [-2.0, 6.4, 46.83], [-0.01, 4.2, 46.79], [-2.02, 2.42, 44.14], [-0.0, 4.33, 44.12], [0.0, 0.26, 44.23], [-2.02, 6.18, 44.02], [-4.03, 4.33, 41.34], [-2.02, 6.23, 41.25], [-2.02, 2.2, 41.25], [-0.0, 0.06, 41.17], [-2.02, 6.32, 38.52], [-0.0, 0.15, 38.44], [-0.0, 4.18, 38.44], [-2.02, 2.05, 38.36], [-4.03, 0.24, 35.71], [-2.02, 2.13, 35.62], [-2.02, 6.17, 35.62], [-0.0, 4.03, 35.54], [-2.02, 2.22, 32.89], [-0.0, 4.12, 32.81], [-0.0, 0.09, 32.81], [-2.02, 6.02, 32.73], [-4.06, 4.21, 30.09], [-2.02, 6.46, 30.16], [-2.02, 1.8, 30.17], [-0.0, 7.99, 29.97], [-2.02, 6.12, 27.32], [-3.94, 8.08, 26.99], [-4.23, 3.99, 26.86], [-2.02, 1.85, 27.24], [0.0, 0.55, 47.0], [-6.04, 2.24, 46.67], [-6.03, 6.4, 46.83], [-4.04, 4.2, 46.79], [-6.05, 2.42, 44.14], [-4.04, 4.33, 44.12], [-4.03, 0.26, 44.23], [-6.05, 6.18, 44.02], [-0.0, 4.33, 41.34], [-6.05, 6.23, 41.25], [-6.05, 2.2, 41.25], [-4.03, 0.06, 41.17], [-6.05, 6.32, 38.52], [-4.03, 0.15, 38.44], [-4.03, 4.18, 38.44], [-6.05, 2.05, 38.36], [-0.0, 0.24, 35.71], [-6.05, 2.13, 35.62], [-6.05, 6.17, 35.62], [-4.03, 4.03, 35.54], [-6.05, 2.22, 32.89], [-4.03, 4.12, 32.81], [-4.03, 0.09, 32.81], [-6.05, 6.02, 32.73], [-8.04, 4.21, 30.09], [-6.05, 6.07, 29.97], [-6.05, 2.22, 29.72], [-4.03, 8.0, 29.97], [-6.05, 6.21, 27.09], [-0.1, 0.01, 26.99], [-2.02, 3.93, 28.57], [-6.05, 1.79, 26.95]], "largest_force_eV_per_A": 0.055}, "notes_on_the_results": {"warnings": ["ScF₃'s bare levels, and so the dipole, are those of its partly filled plane, and may be far from a real surface's. So may the line-up, where the crystals hardly bond.", "The joined cell has rearranged, moving an atom of F in ScF₃ by 3.1 Å and an atom of F in Ba₂NF by 2.5 Å, and another search could end elsewhere."]}, "run_times": ["structure search with the learned potential PET-MAD and D3 (144 atoms): 598 s on 16 vCPUs (AMD EPYC).", "r²SCAN+rVV10 potentials and edges of a bulk crystal in our DFT code, 2 runs (4 atoms): 5 to 6 s each on 16 vCPUs (AMD EPYC).", "HSE06 band edges of a bulk crystal in our DFT code, 2 runs (4 atoms): 5 s each on 16 vCPUs (AMD EPYC).", "r²SCAN+rVV10 relaxation of a slab in our DFT code, 3 runs (64 to 144 atoms): 44 to 424 s each on 16 vCPUs (AMD EPYC, Intel Xeon).", "r²SCAN+rVV10 single point of a slab in our DFT code, 3 runs (64 to 144 atoms): 83 to 406 s each on 16 vCPUs (Intel Xeon)."]}